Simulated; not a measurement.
{"formula": "CaMnCuAs2", "space_group": "I-4m2", "property": "orbital make-up of the electronic states", "method": {"name": "r²SCAN, with Löwdin's projections of the states", "program": "our DFT code", "known_error": "In our tests on 61 crystals, our DFT code and VASP agreed within 0.05 eV on a centre and 1 point on a share nine times in ten, but another choice of orbitals often changes a share by 10 to 60% of itself, and typically moves a centre by 0.1 eV, or by 0.3 for an early metal's d and 0.7 for a metal's p."}, "notes": ["Our DFT code projects the states on free atoms' orbitals, made orthogonal by Löwdin's method, and our own script averages over energy, so counts and shares are approximate.", "A shell's centre is the mean energy of the middle 80% of its filled states, over all its element's atoms, and its marks are the means around their 10% and 90% points. Its count includes its share of the bonds, so a formally empty shell has one too.", "Energies are from the Fermi level, and states are counted down to −12 eV, or −17 for As 4s and As 4p. A shell may have gaps between its marks, so its centre is a mean and needn't be a level. Weight in a distant band can pull a mark far out, and the centre too.", "Densities of states are of both spins, and are converged to about 5%, except beside narrow peaks and in dips. Those at the Fermi level are averaged over about 0.1 eV, so beside a steep edge they take in its tail.", "The rest of the states lies in shells that aren't named, such as most elements' outer s, or in no orbital, as between the atoms. Most metals' empty p shells aren't projected on, so their neighbours' counts and shares take in part of that weight.", "The empty d shell of Ca is projected on for the shares, and not for the counts.", "The d shell of Ca is wide enough to take in part of the neighbours' states, so its weight at the Fermi level can be too high.", "The remaining notes are on the crystal's structure and ground state.", "r²SCAN can give a metal moments that are too large, or that the real one lacks, and can choose the wrong order."], "values": {"filled_shells": {"Mn 3d": {"electrons_per_atom": 5.6, "centre_eV": -3.32, "lower_mark_eV": -4.9, "upper_mark_eV": -1.3}, "Cu 3d": {"electrons_per_atom": 9.7, "centre_eV": -3.22, "lower_mark_eV": -4.4, "upper_mark_eV": -1.9}, "As 4s": {"electrons_per_atom": 1.8, "centre_eV": -11.36, "lower_mark_eV": -12.3, "upper_mark_eV": -6.3}, "As 4p": {"electrons_per_atom": 4.4, "centre_eV": -3.4, "lower_mark_eV": -5.5, "upper_mark_eV": -0.9}}, "states_at_the_fermi_level_per_eV_per_atom": 0.21, "mean_states_per_eV_per_atom_in_ranges_from_the_fermi_level": {"−1.5 to 0 eV": 0.48, "−0.3 to 0 eV": 0.22, "0 to 0.3 eV": 0.22, "0 to 1.5 eV": 0.43}, "shares_at_the_fermi_level_percent": {"As 4p": 56, "Mn 3d": 13, "Ca 3d": 12, "Cu 3d": 8, "As 4s": 3, "the rest": 9}, "states_at_the_fermi_level_per_eV_per_atom_of_its_element": {"Ca 3d": 0.12, "Mn 3d": 0.13, "Cu 3d": 0.084, "As 4s": 0.014, "As 4p": 0.29}}, "structure": {"cell": {"a": 3.969, "c": 12.193}, "sites": [["Ca", "2a", 0, 0, 0], ["Mn", "2c", 0, 0.5, 0.25], ["Cu", "2d", 0, 0.5, 0.75], ["As", "4e", 0, 0, 0.3723]], "relaxed_in": "r²SCAN", "starting_structure": "a guess, made by putting other elements into a known structure and scaling its cell"}, "ground_state": {"method": "r²SCAN", "program": "our DFT code", "energy_above_hull_meV_per_atom": 62, "magnetic_order": "ferromagnetic"}, "notes_on_the_results": {"notes": ["Within 1.5 eV of the Fermi level the density of states, per eV and atom and averaged over about 0.1 eV, is highest (0.78) at +1.00 eV. Within 1.5 eV of the Fermi level it is lowest (0.21) at the Fermi level."]}, "run_times": {"this_property": ["Our DFT code, r²SCAN single point with density of states, 2 runs (5 atoms, 10×10×10 k-mesh, 17×17×17 k-mesh for the density of states, spin-polarised): 46 to 52 s each on 16 vCPUs (AMD EPYC).", "Of these, the runs added for the analysis of the shells (methods run: r²SCAN) used 14 vCPU-minutes.", "Of these, the runs added for the analysis of the Fermi level (methods run: r²SCAN) used 12 vCPU-minutes.", "A calculation may also rest on runs that weren't added for it."]}}